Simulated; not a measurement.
{"title": "Electromigration barriers: the divacancy in TaSi2", "crystal": {"formula": "TaSi2", "structure": "C40", "space group": "P6_222 (180)", "r²SCAN conventional cell's edges in Å, and its angles": [4.777, 4.777, 6.557, 90.0, 90.0, 120.0]}, "method": "Plane-wave PAW DFT in our DFT code, in a periodic cell of 162 sites, at the perfect crystal's lattice at 0 K, with no spin–orbit coupling or zero-point energy. The learned potential PET-MAD proposed the starting structures, and gives none of the values. Structures and vibrations are r²SCAN's, without spin, with 0.25 eV of Gaussian smearing and k-points about 0.25 Å⁻¹ apart. Energies are single points on an interpolated mesh that is three times as fine, extrapolated from 0.15 eV of smearing to none, each with a search for lower electronic and magnetic states at 0.25 Å⁻¹. PBEsol and RPBE take those structures, scaled to their own volumes of the crystal. The smooth cutoff's middle is 360 eV in r²SCAN and 360 eV in the others. Each energy is corrected to zero pressure, by r²SCAN's stress and bulk modulus. The vibrations of form 3, form 2, form 4 and the saddle of hop 5 were run separately, in 126 minutes on an H100, and aren't among its listed runs.", "lab_check": "This method missed its lab check. The main method differed from the measured values of 12 energies of vacancies' formation and migration by 12% on average; 5 elements' activation energies of self-diffusion by 3% on average; 5 elements' diffusion coefficients at high temperatures by a factor of 6.9 on average (all too low); 7 tracers' activation energies in compounds by 27% on average (5 too high); and 4 tracers' diffusion coefficients in compounds by a factor of 110 on average (all too low). Those are in Al, Co, Cu, Mo, MoSi2, Ni2Si, Ni3Al, NiAl, TiAl and W, and we found no firm value for Ru, Rh or Ir. Only the compounds' tracers were outside our limits. Compounds were taken as exactly stoichiometric, though a slight excess of one element can move their energies by more than these misses.", "our_tests": "In r²SCAN, in five or six crystals of high symmetry, cells of over twice the size moved 24 single defects' formation energies by 2% on average (0.13 eV at most), and 10 vacancies' barriers by 2% (0.08 eV). One of those cells' 9 searches for an interstitial missed its lowest form, by 0.2 eV. Denser k-points moved such energies by under 1% on average, and prefactors by up to threefold. A second search, on another potential, repeated 20 of 20 defects' barriers, and VASP's single points differed on 13 by under 1% on average (0.04 eV at most). A search can still miss a lower form or route. ", "about": "As this defect travels it carries 1 Si atom the other way and 1 Ta atom the other way. A migration barrier is the highest saddle of the lowest route found on which the defect advances without end, over the lowest form that has the same atoms, which needn't lie on that route. How much it carries depends on its number too, so the activation energy adds its formation energy, with atoms taken from or given to the bulk. That is an effective energy at 300 °C, with the chemical potentials that the bulk's single defects set at the exact composition. Rates are from classical harmonic transition-state theory, with the forms in equilibrium with each other, and are poor for barriers under about 0.15 eV. All methods use r²SCAN's vibrations of all the free atoms, in which any mode under 1.0 THz counts as that, but for a saddle's unstable one. Diffusion is that of a walk on the listed hops. A hop with no prefactor of its own takes that of r²SCAN's limiting one, and a form with no vibrations of its own takes the entropy of r²SCAN's lowest. The walk's count of parallel paths can be threefold off. The temperatures stand for a working chip, an accelerated test and the hottest step in making its wiring, at zero pressure. The current's force isn't calculated here. Lengths are in Å, volumes in Å³, charges in e and moments in μB. Directions have three indices. Bader charges are rough, and are left out where the program found their basins unstable.", "search": {"about": "The potential tried hops of near atoms of either element into an empty site, and of two in a chain where one alone fell back. The defect had to stay within about 5 Å across, with at most three further misplaced atoms or empty sites. It sought no saddle over 7 eV. r²SCAN screened the likely hops by single points, and refined the lowest routes by climbing-image elastic bands.", "on the potential": {"forms": 138, "elastic bands": 653}, "in r²SCAN": {"single points": 30, "relaxations": 8, "elastic bands": 9}}, "effective formation energy of its lowest form, eV": {"r²SCAN": 3.93, "PBEsol": 4.12, "RPBE": 3.53, "spread": "0.60 eV, or 15% of their mean size"}, "binding energy of form 1 against its parts far apart (Si vacancy and Ta vacancy), in eV, positive if bound": {"r²SCAN": 0.07, "PBEsol": 0.07, "RPBE": 0.02}, "supercell": [[0.0, 0.0, -13.1139], [-7.1649, -12.41, 0.0], [-14.3298, 0.0, 0.0]], "perfect crystal, in r²SCAN": {"Si": {"mean Bader charge": -0.47, "mean Bader volume": 14.7}, "Ta": {"mean Bader charge": 0.94, "mean Bader volume": 13.8}}, "forms, with energies over each method's lowest": [{"form": 1, "energy, eV": {"r²SCAN": 0.0, "PBEsol": 0.0, "RPBE": 0.0}, "in r²SCAN": {"parts": [{"part": "Si vacancy", "neighbours": {"Si": "1 at 2.41, 1 at 2.53, 1 at 2.62, 1 at 2.66, 1 at 2.67, 1 at 3.05, 1 at 3.09", "Ta": "1 at 2.61, 1 at 2.68, 1 at 2.76, 1 at 2.88"}, "neighbours in the perfect cell": {"Si": "2 at 2.55, 1 at 2.62, 2 at 2.83, 2 at 3.15", "Ta": "2 at 2.60, 2 at 2.72, 1 at 2.83"}, "neighbours' mean Bader charges": {"Si": -0.42, "Ta": 0.96}}, {"part": "Ta vacancy", "neighbours": {"Si": "1 at 2.41, 2 at 2.44, 1 at 2.51, 1 at 2.62, 1 at 2.64, 2 at 2.70, 1 at 2.79", "Ta": "1 at 3.25, 2 at 3.27, 1 at 3.30"}, "neighbours in the perfect cell": {"Si": "4 at 2.60, 4 at 2.72, 2 at 2.83", "Ta": "4 at 3.24"}, "neighbours' mean Bader charges": {"Si": -0.37, "Ta": 0.92}}], "the parts' distances from each other": [2.72], "structure": {"elements, in order": "Si107Ta53", "positions": [[-15.5801, -4.7891, -1.0886], [-12.9859, -4.8181, -5.3558], [-14.2058, -6.8635, -3.2966], [-10.7258, -7.558, -1.1155], [-13.1448, -7.5639, -5.4409], [-11.9374, -5.433, -9.8252], [-15.5726, -4.7946, -7.6452], [-13.0534, -4.7906, -12.0225], [-14.3251, -6.9579, -9.8389], [-10.6867, -7.6166, -7.6606], [-13.1831, -7.6048, -12.0231], [-7.2441, -5.4142, -3.265], [-10.7091, -4.8281, -1.1564], [-8.4573, -4.7765, -5.369], [-9.6797, -6.8386, -3.261], [-5.9219, -7.6163, -1.0912], [-8.4415, -7.5975, -5.4349], [-7.1744, -5.4484, -9.8388], [-10.8091, -4.7689, -7.6484], [-8.2996, -4.7848, -12.0321], [-9.547, -6.9607, -9.822], [-5.919, -7.609, -7.6434], [-8.4233, -7.6194, -12.0119], [-9.553, -1.3455, -3.2866], [-13.1951, -0.6633, -1.1018], [-10.6788, -0.6636, -5.4569], [-11.9124, -2.8304, -3.2795], [-8.4753, -3.5184, -1.1789], [-10.6621, -3.5274, -5.3299], [-9.555, -1.3244, -9.8322], [-13.1871, -0.6609, -7.6528], [-10.6879, -0.665, -12.0196], [-11.9365, -2.8241, -9.8348], [-8.2992, -3.4994, -7.6379], [-10.7977, -3.5146, -12.0421], [-16.7083, -5.4522, -3.2715], [-6.0424, -4.7997, -1.0894], [-3.525, -4.7912, -5.4624], [-4.7964, -6.9469, -3.2692], [-15.4317, -7.6005, -1.1223], [-17.9834, -7.6077, -5.4597], [-16.7124, -5.4482, -9.8347], [-6.0439, -4.7943, -7.6447], [-3.5204, -4.7904, -12.0213], [-4.7762, -6.9625, -9.8314], [-15.458, -7.6137, -7.6469], [-17.9692, -7.6177, -12.0222], [-4.8001, -1.3286, -3.2873], [-8.4265, -0.6704, -1.1031], [-5.92, -0.6583, -5.4623], [-7.2515, -2.8796, -3.291], [-3.5304, -3.4841, -1.095], [-6.0439, -3.479, -5.4699], [-4.778, -1.3116, -9.8412], [-8.423, -0.6512, -7.658], [-5.9185, -0.6655, -12.0289], [-7.1748, -2.8317, -9.8303], [-3.5207, -3.4829, -7.6498], [-6.0468, -3.4832, -12.0277], [-14.3291, -9.5583, -3.2746], [-17.97, -8.9243, -1.0975], [-15.4564, -8.9148, -5.4612], [-16.7196, -11.1167, -3.2821], [-13.0853, -11.7527, -1.0955], [-15.58, -11.7455, -5.4602], [-14.326, -9.5814, -9.8359], [-17.9738, -8.9251, -7.6505], [-15.4628, -8.9213, -12.0284], [-16.7167, -11.1057, -9.8371], [-13.0763, -11.7511, -7.6504], [-15.5829, -11.7583, -12.026], [-14.3175, -1.3282, -3.2706], [-3.6573, -0.6661, -1.1004], [-1.1226, -0.6596, -5.4611], [-2.3836, -2.8379, -3.2854], [-13.0057, -3.5329, -1.1555], [-15.5632, -3.4869, -5.4754], [-14.321, -1.3207, -9.8403], [-3.6439, -0.6586, -7.65], [-1.1327, -0.6605, -12.0236], [-2.3864, -2.8286, -9.8391], [-13.066, -3.5094, -7.6033], [-15.571, -3.4819, -12.0257], [-9.5504, -9.5389, -3.28], [-13.1934, -8.9261, -1.0902], [-10.6774, -8.9335, -5.4638], [-11.9415, -11.0998, -3.2792], [-8.3053, -11.7561, -1.0982], [-10.8045, -11.7567, -5.4635], [-9.5516, -9.5822, -9.8373], [-13.1964, -8.9169, -7.64], [-10.6826, -8.9241, -12.034], [-11.9423, -11.0998, -9.8379], [-8.2992, -11.7583, -7.6527], [-10.8087, -11.7581, -12.0231], [-19.1105, -9.5801, -3.2787], [-8.4242, -8.9275, -1.096], [-5.9205, -8.9287, -5.4602], [-7.1654, -11.1, -3.276], [-17.8554, -11.7579, -1.1004], [-20.3595, -11.7521, -5.4665], [-19.1038, -9.5855, -9.8361], [-8.4137, -8.9257, -7.641], [-5.9082, -8.933, -12.0183], [-7.1625, -11.1052, -9.8366], [-17.8527, -11.7532, -7.6445], [-20.3556, -11.761, -12.0249], [-15.5293, -6.2054, -5.4623], [-13.1129, -6.1926, -1.0639], [-11.9333, -8.3251, -3.2747], [-15.5107, -6.2055, -12.028], [-13.131, -6.2021, -7.6549], [-11.9406, -8.2758, -9.836], [-10.7383, -6.2295, -5.5399], [-8.3621, -6.2272, -1.068], [-7.1704, -8.2664, -3.279], [-10.7405, -6.2111, -11.9852], [-8.3604, -6.2019, -7.6422], [-7.1603, -8.2776, -9.8347], [-13.1163, -2.0506, -5.4581], [-10.7442, -2.0617, -1.0841], [-13.1297, -2.0775, -12.0388], [-10.7529, -2.0699, -7.6357], [-9.5493, -4.1378, -9.8366], [-5.9974, -6.2004, -5.4498], [-3.5855, -6.2028, -1.0889], [-16.7149, -8.2643, -3.2803], [-5.9704, -6.2071, -12.0152], [-3.5869, -6.2023, -7.65], [-16.7148, -8.2733, -9.8336], [-8.3559, -2.049, -5.4971], [-6.0033, -2.0766, -1.1097], [-4.8086, -4.1389, -3.278], [-8.3584, -2.0761, -12.0235], [-5.9716, -2.0691, -7.6557], [-4.7772, -4.1384, -9.8353], [-17.907, -10.3263, -5.4649], [-15.5298, -10.3393, -1.0964], [-7.1676, 0.0083, -3.2752], [-17.9086, -10.3398, -12.0231], [-15.5249, -10.3348, -7.651], [-7.1643, -0.0018, -9.8367], [-3.5821, -2.0704, -5.4653], [-1.198, -2.0691, -1.0928], [-14.3517, -4.1116, -3.2762], [-3.5869, -2.0721, -12.0242], [-1.1862, -2.0701, -7.6519], [-14.327, -4.1306, -9.8314], [-13.1335, -10.3371, -5.4579], [-10.7501, -10.3484, -1.0969], [-2.3914, -0.004, -3.2796], [-13.1359, -10.3452, -12.0232], [-10.744, -10.3493, -7.6518], [-2.387, -0.0022, -9.8377], [-8.3532, -10.3539, -5.4626], [-5.9793, -10.3363, -1.0918], [-11.9445, -0.0016, -3.2873], [-8.3541, -10.3482, -12.0217], [-5.974, -10.3373, -7.6511], [-11.9385, -0.0034, -9.8369]]}}}, {"form": 2, "energy, eV": {"r²SCAN": 0.08, "PBEsol": 0.08, "RPBE": 0.05}, "in r²SCAN": {"parts": ["Si vacancy", "Ta vacancy"], "the parts' distances from each other": [2.83], "its vibrations' entropy over form 1's, with thermal expansion, in k": 0.2, "its share of these defects at 300 °C": 0.08}}, {"form": 3, "energy, eV": {"r²SCAN": 0.09, "PBEsol": 0.1, "RPBE": 0.07}, "in r²SCAN": {"parts": ["Si vacancy", "Ta vacancy"], "the parts' distances from each other": [4.2], "its vibrations' entropy over form 1's, with thermal expansion, in k": -0.3, "its share of these defects at 300 °C": 0.08}}, {"form": 4, "energy, eV": {"r²SCAN": 0.11, "PBEsol": 0.11, "RPBE": 0.08}, "in r²SCAN": {"parts": ["Si vacancy", "Ta vacancy"], "the parts' distances from each other": [2.6], "its vibrations' entropy over form 1's, with thermal expansion, in k": 0.2, "its share of these defects at 300 °C": 0.1}}, {"form": 5, "energy, eV": {"r²SCAN": 2.19, "PBEsol": 2.17, "RPBE": 2.05}, "in r²SCAN": {"parts": ["Si vacancy", "Si vacancy", "Si on Ta's site"], "the parts' distances from each other, from an antisite's lattice site": [4.68, 2.6, 2.72], "other atoms far off any site, with that distance": [["Si", 0.67]]}}, {"form": 6, "energy, eV": {"r²SCAN": 2.2, "PBEsol": 2.11, "RPBE": 2.0}, "in r²SCAN": {"parts": ["Si vacancy", "Si vacancy", "Si on Ta's site"], "the parts' distances from each other, from an antisite's lattice site": [4.3, 2.6, 2.72], "other atoms far off any site, with that distance": [["Si", 0.71]]}}, {"form": 7, "energy, eV": {"r²SCAN": 2.29, "PBEsol": 2.15, "RPBE": 2.09}, "in r²SCAN": {"parts": ["Ta vacancy", "Ta vacancy", "Ta on Si's site"], "the parts' distances from each other, from an antisite's lattice site": [3.24, 2.6, 2.72], "other atoms far off any site, with that distance": [["Ta", 0.66]]}}], "hops, with energies likewise": [{"hop": 1, "from form": 4, "to form": 6, "moves": ["Si goes 2.31 Å, from Si's site to Ta's site"], "saddle, eV": {"r²SCAN": 2.24, "PBEsol": 2.16, "RPBE": 2.04}}, {"hop": 2, "from form": 1, "to form": 6, "moves": ["Si goes 2.23 Å along about ⟨10-1⟩, from Si's site to Ta's site"], "saddle, eV": {"r²SCAN": 2.24, "PBEsol": 2.1, "RPBE": 2.01}}, {"hop": 3, "from form": 1, "to form": 5, "moves": ["Si goes 2.57 Å, from Si's site to Ta's site"], "saddle, eV": {"r²SCAN": 2.27, "PBEsol": 2.19, "RPBE": 2.09}}, {"hop": 4, "from form": 4, "to form": 5, "moves": ["Si goes 2.36 Å, from Si's site to Ta's site"], "saddle, eV": {"r²SCAN": 2.28, "PBEsol": 2.27, "RPBE": 2.13}}, {"hop": 5, "from form": 1, "to form": 7, "moves": ["Ta goes 2.07 Å, from Ta's site to Si's site"], "saddle, eV": {"r²SCAN": 2.85, "PBEsol": 2.64, "RPBE": 2.58}, "r²SCAN Vineyard prefactor from form 1, THz": 120.0}, {"hop": 6, "from form": 4, "to form": 7, "moves": ["Ta goes 2.49 Å, from Ta's site to Si's site"], "saddle, eV": {"r²SCAN": 2.99, "PBEsol": 2.82, "RPBE": 2.75}, "r²SCAN Vineyard prefactor from form 1, THz": 27.0}], "directions": {"in the basal plane": {"the hops in one period of r²SCAN's route, each in some orientation and sense": [6, 5, 2, 1, 6, 5, 2, 1], "limiting hop": {"r²SCAN": 6, "PBEsol": 6, "RPBE": 6}, "migration barrier, eV": {"r²SCAN": 2.99, "PBEsol": 2.82, "RPBE": 2.75, "spread": "0.24 eV, or 8% of their mean size"}, "activation energy, with its formation, eV": {"r²SCAN": 6.92, "PBEsol": 6.95, "RPBE": 6.27, "spread": "0.67 eV, or 10% of their mean size"}, "r²SCAN migration volume": 0.0, "rates": {"r²SCAN unstable mode, i THz": 2.2, "r²SCAN Vineyard prefactor from form 1, in the fixed cell, THz": 27.0, "prefactor with thermal expansion, as used, THz": 27.0, "log10 of the passages over one such saddle each way, per second, over the number of defects in the lowest form": {"100 °C": {"r²SCAN": -26.9, "PBEsol": -24.7, "RPBE": -23.7, "spread": 3.2}, "300 °C": {"r²SCAN": -12.8, "PBEsol": -11.4, "RPBE": -10.7, "spread": 2.1}, "400 °C": {"r²SCAN": -8.9, "PBEsol": -7.7, "RPBE": -7.1, "spread": 1.8}}}, "log10 of the defect's own diffusion coefficient at 300 °C, in cm²/s": {"r²SCAN": -28.5, "PBEsol": -27.1, "RPBE": -26.5}, "limiting saddle, in r²SCAN": {"moving atoms": [{"element": "Ta", "off the straight line": 0.02, "neighbours": {"Si": "2 at 2.49, 1 at 2.54, 1 at 2.59, 1 at 2.80, 1 at 2.86"}, "Bader charge": 0.99, "Bader volume": 17.4}], "structure": {"elements, in order": "Si107Ta53", "positions": [[-15.3825, -4.829, -1.1573], [-13.1288, -4.7942, -5.5415], [-14.3045, -7.1346, -3.2503], [-10.7315, -7.6048, -1.0999], [-13.1759, -7.5972, -5.4769], [-11.9562, -5.4279, -9.8582], [-15.5853, -4.7875, -7.6393], [-13.1508, -4.9234, -12.0778], [-14.3259, -6.9793, -9.8572], [-10.7056, -7.6037, -7.6453], [-13.1441, -7.4794, -12.1268], [-7.1789, -5.4486, -3.2797], [-11.0505, -4.8967, -1.2117], [-8.3097, -4.7909, -5.4592], [-9.6671, -6.8943, -3.2493], [-5.8991, -7.6043, -1.0955], [-8.4533, -7.5974, -5.4399], [-7.1755, -5.4474, -9.8374], [-10.8226, -4.8005, -7.6553], [-8.3289, -4.8004, -12.0354], [-9.5676, -6.9559, -9.8388], [-5.9173, -7.6144, -7.643], [-8.4213, -7.6115, -12.0278], [-9.5389, -1.311, -3.2727], [-13.1927, -0.6477, -1.0877], [-10.687, -0.6563, -5.4606], [-11.8411, -2.734, -3.3036], [-8.3392, -3.4929, -1.0914], [-10.8207, -3.4898, -5.4567], [-9.5565, -1.315, -9.8342], [-13.2, -0.669, -7.6434], [-10.6893, -0.65, -12.0037], [-11.94, -2.8389, -9.8475], [-8.306, -3.4805, -7.6462], [-10.815, -3.514, -12.0657], [-16.6453, -5.4238, -3.2798], [-6.0289, -4.795, -1.0973], [-3.5135, -4.7954, -5.467], [-4.7595, -6.9429, -3.28], [-15.4228, -7.6137, -1.0472], [-17.9537, -7.6126, -5.4537], [-16.7115, -5.445, -9.8241], [-6.035, -4.7944, -7.6473], [-3.5158, -4.7941, -12.0282], [-4.7819, -6.9594, -9.8328], [-15.4585, -7.6097, -7.6546], [-17.9644, -7.6053, -12.0235], [-4.7579, -1.3237, -3.2728], [-8.4134, -0.6522, -1.0878], [-5.8962, -0.661, -5.4623], [-7.1779, -2.8388, -3.2699], [-3.4838, -3.4919, -1.0915], [-6.0277, -3.4835, -5.4608], [-4.7776, -1.312, -9.8357], [-8.4139, -0.6597, -7.6495], [-5.9085, -0.6476, -12.0255], [-7.1655, -2.827, -9.8361], [-3.51, -3.4821, -7.6471], [-6.0339, -3.4833, -12.0256], [-14.3258, -9.6372, -3.2872], [-17.9508, -8.9235, -1.0813], [-15.4605, -8.9343, -5.4658], [-16.7155, -11.1007, -3.2733], [-13.0733, -11.7454, -1.0981], [-15.5804, -11.7618, -5.4647], [-14.3221, -9.5722, -9.8381], [-17.9764, -8.9293, -7.6434], [-15.4667, -8.9347, -12.0066], [-16.7205, -11.1024, -9.8309], [-13.076, -11.7608, -7.6546], [-15.5854, -11.7543, -12.0118], [-14.339, -1.2688, -3.2732], [-3.6346, -0.6617, -1.0985], [-1.14, -0.6645, -5.4601], [-2.3532, -2.8412, -3.2592], [-13.0908, -3.3876, -1.0215], [-15.4701, -3.4994, -5.4055], [-14.3349, -1.3158, -9.8198], [-3.6388, -0.6633, -7.647], [-1.1355, -0.6578, -12.0167], [-2.3849, -2.8284, -9.8423], [-13.0762, -3.4756, -7.6628], [-15.5842, -3.5042, -12.0324], [-9.5593, -9.5673, -3.2773], [-13.2081, -8.8654, -1.1045], [-10.6891, -8.9309, -5.4667], [-11.9448, -11.0918, -3.2785], [-8.3028, -11.75, -1.0925], [-10.8024, -11.7526, -5.4658], [-9.5565, -9.5756, -9.8384], [-13.1942, -8.9272, -7.6435], [-10.6973, -8.9135, -12.0324], [-11.9453, -11.0934, -9.8389], [-8.3004, -11.7524, -7.6453], [-10.8042, -11.7518, -12.0201], [-19.1031, -9.5698, -3.2708], [-8.4453, -8.9108, -1.0934], [-5.916, -8.9222, -5.4563], [-7.1631, -11.0977, -3.273], [-17.8486, -11.7487, -1.0807], [-20.3569, -11.7619, -5.4545], [-19.1114, -9.5803, -9.8295], [-8.426, -8.9162, -7.6426], [-5.9123, -8.923, -12.0161], [-7.1682, -11.0987, -9.8283], [-17.8558, -11.7554, -7.6427], [-20.362, -11.7511, -12.0145], [-15.4987, -6.2169, -5.4558], [-11.9544, -8.3013, -3.3094], [-15.5375, -6.1957, -11.9959], [-13.136, -6.213, -7.6799], [-11.9509, -8.2749, -9.8431], [-10.7923, -6.1911, -5.4536], [-8.357, -6.2146, -1.1045], [-7.173, -8.257, -3.2721], [-10.7502, -6.2052, -12.0172], [-8.3753, -6.2012, -7.6439], [-7.1691, -8.2679, -9.8334], [-13.1473, -2.0952, -5.4413], [-10.7319, -2.0429, -1.0692], [-9.5922, -4.1424, -3.2756], [-13.1451, -2.0682, -12.002], [-10.7415, -2.0709, -7.6519], [-9.5579, -4.1258, -9.8377], [-5.9714, -6.2023, -5.4604], [-3.5461, -6.1979, -1.112], [-16.7004, -8.2731, -3.2592], [-5.9713, -6.2001, -12.0227], [-3.5842, -6.2051, -7.6491], [-16.723, -8.2754, -9.8285], [-8.359, -2.0729, -5.4612], [-5.9728, -2.0718, -1.0926], [-4.7515, -4.1342, -3.2759], [-8.3638, -2.0697, -12.0187], [-5.9652, -2.0738, -7.6485], [-4.7809, -4.1396, -9.8352], [-17.9089, -10.338, -5.4573], [-15.5114, -10.344, -1.0851], [-7.1608, -0.0164, -3.2812], [-17.9128, -10.3385, -12.0117], [-15.5283, -10.346, -7.652], [-7.1624, 0.0034, -9.8365], [-3.5535, -2.0749, -5.4535], [-1.1803, -2.0634, -1.0775], [-13.2795, -4.8694, -3.0095], [-3.5834, -2.0661, -12.0231], [-1.2071, -2.0701, -7.651], [-14.3331, -4.1328, -9.833], [-13.134, -10.357, -5.4751], [-10.7431, -10.3499, -1.0915], [-2.3915, 0.0179, -3.28], [-13.13, -10.3239, -12.0338], [-10.749, -10.3405, -7.6529], [-2.3894, -0.0001, -9.8334], [-8.3537, -10.337, -5.4598], [-5.9775, -10.3234, -1.0881], [-11.9368, 0.0026, -3.2637], [-8.3565, -10.3402, -12.0208], [-5.9758, -10.3408, -7.6405], [-11.9474, -0.0018, -9.8249]]}}}, "along c": {"the hops in one period of r²SCAN's route, each in some orientation and sense": [6, 5, 3, 4, 6, 5, 3, 4, 6, 5, 3, 4], "limiting hop": {"r²SCAN": 6, "PBEsol": 6, "RPBE": 6}, "energies and rates": "the same as in the basal plane", "log10 of the defect's own diffusion coefficient at 300 °C, in cm²/s": {"r²SCAN": -28.3, "PBEsol": -26.8, "RPBE": -26.3}}}, "for reference, copper's vacancy, calculated alike": {"migration barrier, eV": {"r²SCAN": 0.81, "PBEsol": 0.82, "RPBE": 0.69}, "activation energy, with its formation, eV": {"r²SCAN": 1.96, "PBEsol": 2.07, "RPBE": 1.68}}, "doubts": ["Some of these results are doubtful; see the notes after them."], "notes_on_the_results": {"doubts": ["The potential's search left paths untried or unsettled that might be lower."]}, "run_times": ["r²SCAN relaxation of the crystal, and its stresses in each functional, in our DFT code (9 atoms): 90 s on 16 vCPUs (AMD EPYC).", "r²SCAN relaxation in our DFT code (162 atoms): 30 s on 16 vCPUs (AMD EPYC).", "r²SCAN single point, with a search for lower electronic states, in our DFT code, 13 runs (160 to 162 atoms): 31 to 84 s each on one H200.", "PBEsol single point, with a search for lower electronic states, in our DFT code, 14 runs (160 to 162 atoms): 20 to 32 s each on one H200.", "RPBE single point, with a search for lower electronic states, in our DFT code, 14 runs (160 to 162 atoms): 20 to 28 s each on one H200.", "r²SCAN vibrations in our DFT code, 4 runs (160 to 162 atoms): 19 to 1,972 s each on one H200.", "search for forms and paths on a learned potential (160 atoms): 12,490 s on 16 vCPUs (Intel Xeon).", "r²SCAN single points on proposed structures in our DFT code, 5 runs (160 atoms): 18 to 23 s each on one H200.", "r²SCAN relaxation in our DFT code, 8 runs (160 atoms): 10 to 20 s each on one H200.", "r²SCAN climbing-image elastic band in our DFT code, 9 runs (160 atoms): 28 to 56 s each on one H200.", "r²SCAN single point, with a search for lower electronic states, in our DFT code (160 atoms): 36 s on one H100."]}